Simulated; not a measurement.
{"formula": "BaYGe4N7", "space_group": "P6_3mc", "property": "lattice thermal conductivity", "of": {"temperature_K": 300}, "method": {"name": "the phonons' Boltzmann equation with three-phonon, four-phonon and isotope scattering, and wave-like tunnelling between branches, on forces from r²SCAN", "program": "The DFT code, phono3py 4.13 and FourPhonon 1.3, with our own scripts for the force constants", "known_error": "In our test of r²SCAN near 300 K on 44 crystals that are bonded in three dimensions, it lay typically 13% above single crystals' measured values and 50% above polycrystals', and one in ten was off by a factor of 2."}, "notes": ["The crystal is taken as perfectly ordered, and any mixing of its elements on one kind of site, as in a solid solution, would usually lower the conductivity, and greatly if their masses differ widely.", "The conductivity is a mean over directions, for the perfect lattice as it is at 0 K, whether or not that survives to this temperature.", "The force constants were fitted to the forces in 54 randomly displaced supercells, with Born charges found by perturbation theory with r²SCAN.", "The strongest bonds set the cubic forces' share, which says little of a loosely held atom.", "The carriers' medians are weighted by the heat that each mode carries, and that of the free path needn't be the product of the other two. These medians follow whichever modes still carry the heat, so more scattering can raise them.", "Branches are counted from the lowest at each wavevector.", "The phonons' mesh has 245 wavevectors, and a listed mode's share of the heat is that of all its equivalent wavevectors together. The modes nearest Γ also stand for the longer waves that the mesh misses, so their shares, and those of the lowest frequencies, depend on the mesh.", "Tunnelling between branches is in the conductivity, and is left out of the shares of the heat and of the medians.", "An element's sites are numbered in the order in which the structure lists them.", "Wavevectors q are in the reciprocal axes of the conventional cell.", "The remaining notes are on the crystal's structure and ground state.", "The gap in r²SCAN is typically 20 to 30% too narrow, by our tests."], "values": {"conductivity_W_per_m_K": 7.1, "conductivity_by_axis_W_per_m_K": {"a": 6.8, "b": 6.8, "c": 7.7}, "isotopically_pure_conductivity_W_per_m_K": 7.2, "conductivity_in_100_nm_grains_W_per_m_K": 4.1, "frequency_below_which_heat_is_carried_in_100_nm_grains_cm-1": {"50%": 104, "90%": 276}, "percent_of_heat_by_the_lowest_three_branches_in_100_nm_grains": 45, "lattice_thermal_diffusivity_mm2_per_s": 3.2, "isochoric_heat_capacity_MJ_per_m3_K": 2.22, "heat_carriers": {"median_free_path_nm": 77, "median_speed_km_per_s": 3.4, "median_lifetime_ps": 20, "percent_of_heat_capacity_that_carries_half_the_heat": 0.46}, "frequency_below_which_heat_is_carried_cm-1": {"50%": 60, "90%": 200}, "percent_of_heat_by_frequency_cm-1": {"0 to 50": 32, "50 to 100": 37, "100 to 150": 16, "150 to 200": 5, "200 to 250": 3, "250 to 300": 2, "over 300": 5}, "percent_of_heat_by_branch": {"1": 17, "2": 26, "3": 24, "4": 1, "5": 1, "6": 1, "7 to 78": 31}, "modes_that_carry_the_most_heat": [{"branch": 3, "at": "q = (1/7, 0, 0)", "equivalent_wavevectors": 6, "frequency_cm-1": 59, "speed_km_per_s": 6.2, "lifetime_ps": 32, "percent_of_heat": 10.2}, {"branch": 3, "at": "q = (1/7, 0, 1/5)", "equivalent_wavevectors": 12, "frequency_cm-1": 71, "speed_km_per_s": 5.5, "lifetime_ps": 20, "percent_of_heat": 8.3}, {"branch": 2, "at": "q = (1/7, 0, 1/5)", "equivalent_wavevectors": 12, "frequency_cm-1": 43, "speed_km_per_s": 3.6, "lifetime_ps": 40, "percent_of_heat": 7.0}, {"branch": 2, "at": "q = (1/7, 0, 0)", "equivalent_wavevectors": 6, "frequency_cm-1": 33, "speed_km_per_s": 3.7, "lifetime_ps": 59, "percent_of_heat": 6.6}, {"branch": 3, "at": "q = (0, 0, 1/5)", "equivalent_wavevectors": 2, "frequency_cm-1": 46, "speed_km_per_s": 6.8, "lifetime_ps": 48, "percent_of_heat": 4.6}, {"branch": 1, "at": "q = (1/7, 0, 1/5)", "equivalent_wavevectors": 12, "frequency_cm-1": 41, "speed_km_per_s": 3.4, "lifetime_ps": 24, "percent_of_heat": 3.8}, {"branch": 2, "at": "q = (0, 0, 1/5)", "equivalent_wavevectors": 2, "frequency_cm-1": 25, "speed_km_per_s": 3.8, "lifetime_ps": 110, "percent_of_heat": 3.3}, {"branch": 1, "at": "q = (0, 0, 1/5)", "equivalent_wavevectors": 2, "frequency_cm-1": 25, "speed_km_per_s": 3.8, "lifetime_ps": 110, "percent_of_heat": 3.3}], "heat_capacity_weighted_anharmonic_linewidth_percent_of_frequency": 1.1, "cubic_forces_at_classical_thermal_displacements_percent_of_harmonic": 14, "four_phonon_percent_of_heat_carrying_phonons_scattering": 11, "tunnelling_percent_of_conductivity": 4}, "structure": {"cell": {"a": 6.288, "c": 10.272}, "sites": [["Ba", "2b", "1/3", "2/3", 0], ["Y", "2b", "1/3", "2/3", 0.3724], ["Ge", "2a", 0, 0, 0.448], ["Ge", "6c", 0.1734, 0.8266, 0.6828], ["N", "2a", 0, 0, 0.2563], ["N", "6c", 0.1581, 0.8419, 0.5053], ["N", "6c", 0.4933, 0.5067, 0.7398]], "relaxed_in": "r²SCAN", "starting_structure": "a guess, made by putting other elements into another crystal's structure, and relaxing or resizing it with learned potentials"}, "ground_state": {"method": "r²SCAN", "program": "dft", "energy_above_hull_meV_per_atom": 0, "magnetic_order": "none"}, "notes_on_the_results": {"notes": ["The conductivity would be 14% higher without four-phonon scattering, and 1% lower in the relaxation-time approximation.", "Our own correction for the longest sound waves, which phono3py's mesh samples poorly, gives 18% of the conductivity.", "The grains' walls are taken to scatter every phonon. The conductivity in grains includes 0.28 W/(m K) of tunnelling, which was calculated again with the walls' scattering added to the modes' widths.", "Tunnelling isn't calculated again for the mean values without four-phonon scattering and with one isotope of each element, but is held at 0.28 W/(m K).", "By the fitted force constants, the lowest optical mode at Γ is 54 cm⁻¹, moving the atoms mostly perpendicular to c, with 66% of its kinetic energy on N (59% on N2) and 34% on Ge (34% on Ge2); and the lowest mode of the waves that double the cell, at A, is 58 cm⁻¹, moving the atoms mostly perpendicular to c, with 39% of its kinetic energy on Ba, 36% on Ge (28% on Ge2), 13% on Y and 11% on N. A mode can be low because its atoms are heavy, so these shares needn't show which atom is held most loosely.", "A separate calculation of its harmonic spectrum, by frozen waves, found no imaginary mode at its own wavevectors."]}, "run_times": {"this_property": ["Drawing of randomly displaced supercells: 2 s on 4 vCPUs (AMD EPYC).", "r²SCAN single point, 58 runs: from 11 s (78 atoms, 2×2×2 k-mesh) to 74 s (78 atoms, 3×3×3 k-mesh) on 16 vCPUs, summing to 26 min.", "r²SCAN DFPT permittivity and Born charges with their ground state (26 atoms, 75 k-points, further k-points of its own for the field's response): 46 s on 16 vCPUs (AMD EPYC).", "phono3py and FourPhonon, phonon Boltzmann transport with three-phonon scattering and randomly sampled four-phonon processes, after a fit of force constants to given forces (26 atoms, 245 three-phonon q-points): 6.5 min on 16 vCPUs (AMD EPYC).", "Together these used 9.0 vCPU-hours."]}}